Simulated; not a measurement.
{"subject": "Segregation of N to the Σ9 (221)[1-10] symmetric tilt boundary of Ir (fcc)", "series": ["Guests at the Σ9 (221)[1-10] symmetric tilt boundary of Ir (fcc), in which the guest changes", "N at the grain boundaries of Ir (fcc), in which the boundary changes", "N at the Σ9 (221)[1-10] symmetric tilt boundary of fcc metals, in which the host changes"], "method": "Plane-wave PAW r²SCAN, at a cutoff of 570 eV, with no spin–orbit coupling, zero-point energy or entropy. The periodic cell has 152 sites and one guest for every 0.89 nm² of the boundary, 9.8 Å from its images. Its size is fixed, and its second boundary, whose atoms are held, is 12.5 Å away. The learned potential PET-MAD proposed forms at the boundary from 56 starts. r²SCAN relaxed 8 of those forms, mostly the likeliest to be lowest. The perfect crystal, in a cell of 108 sites, was searched likewise. The starts had the guest both on sites and in holes, and an atom that it replaces goes to the perfect crystal. A guest beside a vacancy wasn't tried, and a large one may lie lower there. Relaxations ran to 0.015 eV/Å, looser than the program's default, on 4 k-points with a Gaussian smearing of 0.25 eV. Each energy is a single point on 28 k-points, at a smearing of 0.15 eV, with a search for lower electronic states, extrapolated to no smearing. In those the program solves a few k-points and interpolates to the rest, which isn't its default, and the search's trials take a coarser mesh. The other cells' meshes are about as dense. The other methods are such single points on r²SCAN's lowest structures, scaled to their own volume of Ir: PBEsol (480 eV, lengths × 0.9959) and RPBE (480 eV, lengths × 1.011). Neighbours are an element's atoms up to 1.25 times as far as its nearest. A segregation energy is a form's energy less that of the guest's lowest form in the perfect crystal, so a negative one means that the boundary binds it. Whether the guest would dissolve or precipitate isn't tested.", "known_errors": "In our tests on 14 cases in metals, twice the area moved the lowest segregation energy by 0.04 eV on average (6% of the mean size, and at most 0.20 eV), and the change in the work of separation by 0.05 eV on average (5% of the mean size, and at most 0.39 eV). Harder searches on other potentials found a form over 0.05 eV lower, in the bulk or at the boundary, in none of 40 random cases, and on the faces in 1 of 40.", "lab_check": "This sort missed its lab check, of segregation energies in metals. Differences between guests' enthalpies in one metal were off by 0.43 eV, or 139% of their measured size. The median of three of our higher-energy boundaries stood for a polycrystal. Ours is the lowest site's energy at 0 K, while a measurement is made hot, and averages over many sites.", "clean_boundary": {"method": "r²SCAN", "crystal": "fcc", "sigma": 9, "disorientation_deg": 38.94, "energy_J_m2": 1.286, "excess_volume_A": 0.3, "work_of_separation_J_m2": 4.45, "roomiest_hole_radius_A": 2.12, "roomiest_hole_radius_in_the_bulk_A": 1.92, "repeat_in_coincidence_cells": 1, "found_by": "A search of 1,811 trials on interatomic potentials, ranked by the learned PET-MAD, varied the grains' slide, the boundary's number of atoms and its repeat, at the crystal's composition. r²SCAN relaxed the lowest candidates, and this is the lowest of those that ended soundly, or the simplest that ties with it."}, "in_the_perfect_crystal": [{"form": "interstitial", "r²SCAN": {"nearest_site_of_the_clean_cell_A": 1.66, "guest_to_neighbours_A": {"Ir": [1.9, 1.9, 1.9, 1.9]}, "guest_Voronoi_volume_A3": 10.3, "largest_move_of_the_host_A": 0.24, "guest_Bader_charge_e": -0.93}}, {"form": "in place of Ir", "r²SCAN": {"site_without_the_guest": {"neighbours": "12 Ir at a mean 2.72 Å", "Voronoi_volume_A3": 14.2}, "guest_off_that_site_A": 1.07, "guest_to_neighbours_A": {"Ir": [1.96, 1.96, 1.96]}, "guest_Voronoi_volume_A3": 13.2, "largest_move_of_the_host_A": 0.06, "guest_Bader_charge_e": -0.76, "above_the_lowest_eV": 0.93}}], "at_the_boundary": [{"form": "interstitial, 1.0 Å from the plane", "such_places_per_nm2": 9.02, "r²SCAN": {"nearest_site_of_the_clean_cell_A": 1.88, "guest_to_neighbours_A": {"Ir": [2.03, 2.04, 2.04, 2.06, 2.09]}, "guest_Voronoi_volume_A3": 10.9, "largest_move_of_the_host_A": 0.19, "guest_Bader_charge_e": -0.9, "segregation_energy_eV": -1.14}}, {"form": "interstitial, on the plane", "such_places_per_nm2": 9.02, "r²SCAN": {"nearest_site_of_the_clean_cell_A": 1.65, "guest_to_neighbours_A": {"Ir": [1.89, 1.94, 1.94, 1.95]}, "guest_Voronoi_volume_A3": 11.5, "largest_move_of_the_host_A": 0.24, "guest_Bader_charge_e": -0.88, "segregation_energy_eV": -0.9}}, {"form": "off its site, 0.9 Å from the plane, with one Ir site left empty 1.8 Å away", "such_places_per_nm2": 9.02, "r²SCAN": {"site_without_the_guest": {"neighbours": "10 Ir at a mean 2.67 Å", "Voronoi_volume_A3": 14.9}, "guest_off_that_site_A": 1.82, "guest_to_neighbours_A": {"Ir": [1.99, 1.99, 1.99, 2.04]}, "guest_Voronoi_volume_A3": 13.2, "largest_move_of_the_host_A": 0.15, "guest_Bader_charge_e": -0.85, "segregation_energy_eV": -0.79}}, {"form": "interstitial, 0.4 Å from the plane", "such_places_per_nm2": 9.02, "r²SCAN": {"nearest_site_of_the_clean_cell_A": 1.92, "guest_to_neighbours_A": {"Ir": [2.0, 2.02, 2.02, 2.16, 2.16]}, "guest_Voronoi_volume_A3": 10.5, "largest_move_of_the_host_A": 0.13, "guest_Bader_charge_e": -0.91, "segregation_energy_eV": -0.69}}, {"form": "interstitial, 0.6 Å from the plane", "such_places_per_nm2": 18.04, "r²SCAN": {"nearest_site_of_the_clean_cell_A": 1.84, "guest_to_neighbours_A": {"Ir": [1.96, 1.99, 2.04, 2.05]}, "guest_Voronoi_volume_A3": 10.7, "largest_move_of_the_host_A": 0.14, "guest_Bader_charge_e": -0.86, "segregation_energy_eV": -0.59}}, {"form": "interstitial, 0.2 Å from the plane", "such_places_per_nm2": 9.02, "r²SCAN": {"nearest_site_of_the_clean_cell_A": 1.96, "guest_to_neighbours_A": {"Ir": [2.01, 2.01, 2.03, 2.11]}, "guest_Voronoi_volume_A3": 10.6, "largest_move_of_the_host_A": 0.22, "guest_Bader_charge_e": -0.86, "segregation_energy_eV": -0.57}}], "lowest_form": {"segregation_energy_eV": {"r²SCAN": -1.14, "PBEsol": -1.39, "RPBE": -1.08}, "agreement": "The methods agree on the sign. In r²SCAN, PBEsol and RPBE the boundary binds the guest. They span 0.31 eV, or 22% of the largest."}, "cohesion": {"method": "The cell is parted at the weakest cut that was found for the clean boundary (others may be as weak) by 13 Å of vacuum, with a dipole correction, and relaxed. The change in the work of separation is the guest's energy on the faces less that in its lowest form at the boundary (Rice and Wang's measure), so a positive one strengthens it and a negative one embrittles it. This is ideal brittle parting, with no plasticity, and it matters only as far as the guest gathers there. r²SCAN relaxed 3 of the potential's forms on the faces.", "lab_check": "This sort passed its lab check, of the sign of a guest's effect on cohesion in metals. Most of those measurements are loose, and the size of the change is unchecked.", "with_the_guest_in_its_lowest_form_on_or_just_under_either_face": {"form": "added, 1.2 Å beyond the outermost plane of a face", "r²SCAN": {"guest_to_neighbours_A": {"Ir": [1.83, 1.83]}, "largest_move_of_the_host_A": 0.09, "guest_Bader_charge_e": -0.72, "change_in_work_function_eV": 0.27, "segregation_energy_eV": -3.46}, "change_in_work_of_separation_eV_per_guest": {"r²SCAN": -2.32, "PBEsol": -2.21, "RPBE": -2.4}, "at_this_coverage": {"r²SCAN": {"J_m2": -0.42, "percent_of_the_clean_work": -9.4}}, "agreement": "The methods agree on the sign. In r²SCAN, PBEsol and RPBE it lowers the work of separation of the boundary. They span 0.19 eV, or 8% of the largest."}, "with_the_guest_left_where_that_cut_finds_it": {"form": "added, 1.1 Å beyond the outermost plane of a face", "r²SCAN": {"guest_to_neighbours_A": {"Ir": [1.94, 1.94, 2.02]}, "largest_move_of_the_host_A": 0.15, "guest_Bader_charge_e": -0.8, "change_in_work_function_eV": 0.2, "segregation_energy_eV": -3.16}, "change_in_work_of_separation_eV_per_guest": {"r²SCAN": -2.02, "PBEsol": -1.95, "RPBE": -2.08}, "at_this_coverage": {"r²SCAN": {"J_m2": -0.36, "percent_of_the_clean_work": -8.2}}, "agreement": "The methods agree on the sign. In r²SCAN, PBEsol and RPBE it lowers the work of this parting, which isn't the easiest. They span 0.13 eV, or 6% of the largest."}}, "structure": {"about": "The lowest form at the boundary, relaxed in r²SCAN, in Å, from the guest outwards. The boundary is normal to z.", "cell": [[5.438, 8.156, 0.0], [-5.438, 8.156, 0.0], [0.0, 0.0, 24.958]], "atoms": "N 0.00 0.00 0.00; Ir 0.00 1.88 -0.77; Ir -1.40 -0.43 -1.41; Ir 1.41 -0.43 -1.41; Ir 0.00 -2.00 0.50; Ir 0.00 0.11 2.09; Ir 1.38 2.31 1.54; Ir -1.38 2.31 1.54; Ir -2.74 -1.87 0.45; Ir 2.74 -1.87 0.45; Ir -2.75 1.82 -0.75; Ir 2.75 1.81 -0.75; Ir 0.00 -2.72 -2.12; Ir 2.72 0.08 2.14; Ir -2.73 0.08 2.14; Ir 0.00 0.94 -3.38; Ir 1.37 -2.25 2.74; Ir -1.38 -2.25 2.74; Ir 1.37 -4.05 -0.22; Ir -1.37 -4.05 -0.22; Ir -2.71 -2.67 -2.09; Ir 2.71 -2.67 -2.09; Ir -4.09 -0.42 -1.42; Ir 4.09 -0.43 -1.43; Ir -1.36 4.14 -0.23; Ir 1.36 4.14 -0.23; Ir -2.71 0.93 -3.33; Ir 2.71 0.93 -3.33; Ir 1.36 3.20 -2.73; Ir -1.36 3.20 -2.73; Ir 1.35 -1.33 -4.02; Ir -1.35 -1.33 -4.02; Ir 1.36 1.41 4.03; Ir -1.36 1.41 4.03; Ir 0.00 -0.86 4.65; Ir 0.00 3.68 3.39; Ir -2.72 -0.86 4.66; Ir 2.72 -0.86 4.66; Ir 0.00 -4.48 3.39; Ir 2.72 3.68 3.39; Ir -2.72 3.68 3.39; Ir 1.36 -4.97 -2.73; Ir -1.36 -4.97 -2.73; Ir 0.00 5.48 -2.10; Ir -4.08 -1.32 -4.01; Ir 4.08 -1.33 -4.01; Ir 0.00 -3.62 -4.64; Ir 1.36 2.30 -5.27; Ir -1.36 2.30 -5.27; Ir 4.08 1.41 4.04; Ir 0.00 0.05 -5.91; Ir -4.08 1.41 4.04; Ir 1.36 -5.90 1.53; Ir -1.36 -5.90 1.53; Ir -1.36 -3.12 5.29; Ir 1.36 -3.12 5.29; Ir 0.00 6.31 0.44; Ir 0.00 -6.37 -0.74; Ir -2.72 -3.61 -4.64; Ir 2.72 -3.61 -4.64; Ir 0.00 4.55 -4.64; Ir -2.72 0.06 -5.91; Ir 2.72 0.06 -5.91; Ir 0.00 2.77 5.95; Ir 1.35 5.91 2.72; Ir -1.36 5.91 2.72; Ir 1.36 0.48 6.58; Ir -1.36 0.48 6.58; Ir 1.36 -2.23 -6.55; Ir -1.36 -2.23 -6.55; Ir 2.72 2.76 5.96; Ir -2.72 2.76 5.96; Ir -1.36 5.04 5.29; Ir 1.36 5.04 5.29; Ir 0.00 -1.76 7.23; Ir 4.08 0.48 6.59; Ir -4.08 0.48 6.59; Ir 2.72 -1.76 7.22; Ir -2.72 -1.76 7.22; Ir 0.00 -7.22 -3.34; Ir -1.36 -5.86 -5.27; Ir 1.36 -5.86 -5.27; Ir 0.00 -5.39 5.96; Ir -1.36 1.41 -7.84; Ir 1.36 1.41 -7.84; Ir 0.00 3.66 -7.21; Ir 0.00 -8.08 2.14; Ir 0.00 -4.50 -7.21; Ir 0.00 -0.87 -8.46; Ir 2.72 3.66 -7.21; Ir -2.72 3.66 -7.21; Ir 0.00 7.30 4.67; Ir 0.00 1.86 8.48; Ir 2.72 -0.87 -8.46; Ir -2.72 -0.87 -8.46; Ir -1.36 -4.01 7.85; Ir 1.36 -4.01 7.86; Ir 1.36 5.93 -6.54; Ir -1.36 5.93 -6.54; Ir 4.08 1.41 -7.84; Ir -4.08 1.41 -7.84; Ir 1.36 4.15 7.85; Ir -1.36 4.15 7.85; Ir 2.72 1.86 8.48; Ir -2.72 1.86 8.48; Ir 1.36 -0.41 9.15; Ir -1.36 -0.41 9.15; Ir 0.00 6.39 7.22; Ir -1.36 -3.13 -9.11; Ir 1.36 -3.13 -9.11; Ir 4.08 -0.41 9.15; Ir 0.00 -8.10 -5.91; Ir -4.08 -0.41 9.15; Ir 0.00 -2.66 9.78; Ir 0.00 2.80 -9.78; Ir -1.36 0.47 -10.34; Ir 1.36 0.47 -10.34; Ir 1.36 5.02 -9.10; Ir -1.36 5.02 -9.10; Ir 2.72 -2.66 9.78; Ir -2.72 -2.66 9.78; Ir -2.72 2.80 -9.78; Ir 2.72 2.80 -9.78; Ir 0.00 -6.29 8.48; Ir 1.36 3.22 10.40; Ir -1.36 3.22 10.40; Ir 0.00 0.95 11.05; Ir 0.00 -1.71 -10.96; Ir -4.08 0.47 -10.34; Ir 4.08 0.47 -10.34; Ir 0.00 -5.35 -9.78; Ir 0.00 7.29 -8.45; Ir 0.00 5.49 9.78; Ir -2.72 0.95 11.05; Ir 2.72 0.95 11.05; Ir 2.72 -1.71 -10.96; Ir -2.72 -1.71 -10.96; Ir 1.36 -4.94 10.40; Ir -1.36 -4.94 10.40; Ir -1.36 -1.27 11.73; Ir 1.36 -1.27 11.73; Ir -1.36 2.37 -12.05; Ir 1.36 2.37 -12.05; Ir -4.08 -1.27 11.73; Ir 4.08 -1.27 11.73; Ir 0.00 6.45 -10.96; Ir 0.00 -3.61 12.29; Ir 2.72 -3.61 12.29; Ir -2.72 -3.61 12.29; Ir 0.00 4.55 12.29; Ir 0.00 -7.21 11.05; Ir 1.36 -5.79 -12.05; Ir -1.36 -5.79 -12.05"}, "run_times": ["relaxations with the learned potential PET-MAD, which propose the guest's sites, 3 runs (108 to 152 atoms): 73 to 322 s each on 16 vCPUs (AMD EPYC).", "r²SCAN relaxation, 3 runs (108 to 109 atoms): 135 to 290 s each on 8 vCPUs (AMD EPYC).", "r²SCAN single point, with a search for lower electronic states, in the DFT code, 2 runs (108 to 152 atoms): 302 to 891 s each on 16 vCPUs (AMD EPYC).", "r²SCAN single point, with a search for lower electronic states, in the DFT code, 10 runs (109 to 153 atoms): 39 to 83 s each on one H200.", "r²SCAN single point, with a search for lower electronic states, in the DFT code (108 atoms): 45 s on one H100.", "PBEsol stresses of the perfect crystal, for its lattice, in the DFT code (1 atoms): 5 s on 16 vCPUs (AMD EPYC).", "PBEsol single point, with a search for lower electronic states, in the DFT code (109 atoms): 26 s on one H100.", "PBEsol single point, with a search for lower electronic states, in the DFT code, 6 runs (108 to 153 atoms): 21 to 36 s each on one H200.", "RPBE stresses of the perfect crystal, for its lattice, in the DFT code (1 atoms): 5 s on 16 vCPUs (AMD EPYC).", "RPBE single point, with a search for lower electronic states, in the DFT code, 7 runs (108 to 153 atoms): 22 to 47 s each on one H200.", "r²SCAN relaxation, 14 runs (152 to 153 atoms): 11 to 25 s each on one H200.", "r²SCAN relaxation (152 atoms): 363 s on 16 vCPUs (AMD EPYC)."]}